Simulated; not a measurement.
{"formula": "Lu(TeO3)Br", "space_group": "Pnma", "property": "Bader charges", "method": {"name": "r²SCAN, with Bader's analysis of the density", "program": "our DFT code", "known_error": "In our tests on over 100 crystals, our DFT code's and VASP's mean charges of an element differed by 0.01 e in the median, and by about 0.3 e at most, in perchlorates, where our DFT code's match a calculation with all the electrons."}, "notes": ["A Bader charge is not an oxidation state: in a salt it's usually smaller, and in an alloy it also counts how the atoms share the space.", "Our own script averages the atoms' charges, and gives any maximum of the density on a bond between two like atoms of a non-metal or metalloid to those atoms.", "The values leave out spin–orbit coupling.", "The remaining notes are on the crystal's structure and ground state.", "The gap in r²SCAN is typically 20 to 30% too narrow, by our tests."], "values": {"mean_charges_e": {"Lu": 2.24, "Te": 2.37, "Br": -0.73, "O": -1.29}, "mean_basin_volumes_Å3": {"Lu": 12.4, "Te": 20.3, "Br": 37.0, "O": 15.9}}, "structure": {"cell": {"a": 7.509, "b": 6.811, "c": 9.184}, "sites": [["Lu", "4c", 0.0919, 0.25, 0.0255], ["Te", "4c", 0.1919, 0.25, 0.6333], ["Br", "4c", 0.4367, 0.25, 0.1845], ["O", "4c", 0.2449, 0.25, 0.8304], ["O", "8d", 0.1369, 0.5651, 0.0693]], "relaxed_in": "r²SCAN", "starting_structure": "a guess, made by putting other elements into another crystal's structure, and relaxing or resizing it with learned potentials"}, "ground_state": {"method": "r²SCAN", "program": "our DFT code", "energy_above_hull_meV_per_atom": 0, "magnetic_order": "none"}, "run_times": {"this_property": ["Our DFT code, r²SCAN single point with Bader charges (24 atoms, 96 k-points): 33 s on 16 vCPUs (Intel Xeon)."]}}